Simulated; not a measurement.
{"formula": "Gd(HF)(BF4)2F", "space_group": "P2_1/m", "property": "lattice thermal conductivity", "of": {"temperature_K": 300}, "method": {"name": "harmonic phonons by finite displacements in r²SCAN", "program": "Our DFT code for the forces and phonopy 4.13 for the interpolation, with our own scripts for the force constants and sums", "known_error": "In our tests of r²SCAN, 11 of 136 crystals with a measured structure had an imaginary mode, and in 7 crystals whose lowest mode was at 20i to 73i cm⁻¹, VASP's lay within 9 cm⁻¹ of it."}, "notes": ["Wavevectors q are in the reciprocal axes of the conventional cell.", "The remaining notes are on the crystal's structure and ground state.", "The gap of a halide in r²SCAN is typically 25 to 35% too narrow, by our tests.", "r²SCAN can choose the wrong magnetic order, or give one to a crystal that really has none."], "caution": "Some of these results are doubtful; see the notes after them.", "values": {"conductivity_W_per_m_K": null}, "structure": {"cell": {"a": 7.03, "b": 5.759, "c": 8.648, "beta": 113.12}, "sites": [["Gd", "2e", 0.2307, 0.25, 0.1553], ["B", "2e", 0.4223, 0.25, 0.8107], ["B", "2e", 0.7399, 0.25, 0.5499], ["H", "2e", 0.9417, 0.25, 0.3559], ["F", "2a", 0, 0, 0], ["F", "2e", 0.2761, 0.25, 0.8852], ["F", "2e", 0.3311, 0.25, 0.6405], ["F", "2e", 0.5692, 0.25, 0.3966], ["F", "2e", 0.9212, 0.25, 0.5211], ["F", "2e", 0.9437, 0.25, 0.2453], ["F", "4f", 0.2642, 0.5521, 0.3566], ["F", "4f", 0.4488, 0.5516, 0.1304]], "relaxed_in": "r²SCAN", "starting_structure": "a guess, made by putting other elements into another crystal's structure, and relaxing or resizing it with learned potentials"}, "ground_state": {"method": "r²SCAN", "program": "our DFT code", "energy_above_hull_meV_per_atom": 0, "magnetic_order": "antiferromagnetic", "kind_of_order_is_decided_in_this_method": false}, "notes_on_the_results": {"notes": ["No conductivity was calculated, since the Boltzmann equation needs every phonon to be real.", "There are imaginary modes at 1 of the 8 wavevectors that were calculated. The lowest calculated mode is 25i cm⁻¹ at q = (1/2, 0, 0). It has 99% of its kinetic energy on F. F moves furthest. So the crystal would probably distort at 0 K, unless zero-point motion prevents it. Heat can make such a structure stable, which harmonic phonons can't show.", "The remaining notes are on the crystal's structure and ground state.", "The magnetic order is undecided, since the lowest states are too close to rank with confidence.", "The gap depends on the order: in r²SCAN and on the same k-points, another state, with a net moment of 7.0 μB per formula unit, has a gap that is 0.08 eV narrower."]}, "run_times": {"this_property": ["Our DFT code, r²SCAN single point, 220 runs (spin-polarised): from 15 s (28 atoms, 48 k-points) to 2.0 min (56 atoms, 24 k-points) on 16 vCPUs, summing to 3.2 h.", "Our DFT code, PBEsol single point (28 atoms, 36 k-points, spin-polarised): 53 s on 4 vCPUs (Intel Xeon).", "Our DFT code, PBEsol single point (28 atoms, 144 k-points, spin-polarised): 38 s on 16 vCPUs (Intel Xeon).", "Our DFT code, PBEsol relaxation (28 atoms, 36 k-points, spin-polarised, 7 steps): 37 s on 16 vCPUs (Intel Xeon).", "Our DFT code, PBEsol single point with band energies, 2 runs (28 atoms, 144 k-points, spin-polarised): 20 s (bands at 39 k-points) and 47 s (bands at 76 k-points) on 16 vCPUs.", "Our DFT code, PBEsol DFPT permittivity and Born charges with their ground state (28 atoms, 36 k-points, further k-points of its own for the field's response, spin-polarised): 65 s on 16 vCPUs (Intel Xeon).", "phonopy, phonon spectrum and thermal properties from given force constants (28 atoms): 9 s on 4 vCPUs (AMD EPYC).", "phonopy, phonon density of states from given force constants (28 atoms): 3 s on 4 vCPUs (AMD EPYC).", "Together these used 52 vCPU-hours."]}}